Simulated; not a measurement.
{"material": "amorphous Sb₂₅Si₇Se₅₅.₁Te₁₂.₉", "family": "chalcogenide glasses", "design": {"Ge": 0, "As": 0, "Sb": 25, "Si": 7, "Ga": 0, "chalcogens": {"Se": 81, "Te": 19}}, "nominal_atomic_percent": {"Sb": 25, "Si": 7, "Se": 55.08, "Te": 12.92}, "method": "One small cell of this glass. Two learned potentials were used, both NEPs fitted to r²SCAN-D3. The second is the first, fitted further with 1,739 structures of Sb with S, Se or Te. The second quenched this cell from the melt, at the density of its own larger glasses. The first's quench, which is also among the runs, only gave the glass's own record its density. r²SCAN-D3 in the DFT code relaxed the atoms without spin, with the volume held, and HSE06 was run on the result. A gap lies between a cell's highest filled and lowest empty levels at Γ. The gap without tail states leaves about four orbitals per hundred atoms out of each band. The formation energy is from the elements' crystals, with no correction. The quench is many orders of magnitude faster than any real melt's, and the glass has no hydrogen or pores, so a deposited film may be denser or lighter. This composition may crystallise or unmix when it is really melted. The potentials' structures are approximate, which can leave the gaps a little too narrow, and the second's haven't been compared with measurements. No glass with Sb and without Ge was compared with measurements.", "check_against_measurements": "None of these values has been checked against measurements.", "atoms_in_the_cell": {"Sb": 20, "Se": 44, "Si": 6, "Te": 10}, "shows_crystalline_order": false, "formation_energy_ev_per_atom": -0.19, "r2scan_gap_ev": null, "r2scan_gap_without_tail_states_ev": 1.388, "hse06_gap_ev": null, "hse06_gap_without_tail_states_ev": 1.801, "relaxation": {"converged": true, "largest_force_left_ev_per_angstrom": 0.035}, "structure_from_the_learned_potential": {"cubic_cell_side_angstrom": 13.616, "positions_angstrom": {"Sb": [[5.872, 8.142, 11.802], [7.423, 13.19, 5.646], [13.537, 8.614, 13.117], [10.142, 10.451, 7.284], [6.448, 10.716, 9.029], [0.933, 10.084, 6.341], [9.854, 9.591, 0.522], [6.841, 1.977, 10.507], [10.308, 0.037, 0.324], [8.448, 4.178, 5.582], [0.07, 7.685, 3.294], [0.202, 4.812, 11.898], [0.424, 6.202, 6.925], [5.336, 12.253, 2.527], [9.616, 4.748, 2.115], [0.261, 11.978, 3.1], [0.42, 12.013, 11.203], [13.315, 2.627, 8.301], [12.131, 2.674, 3.98], [4.185, 5.261, 1.577]], "Se": [[9.844, 9.303, 3.134], [1.341, 4.112, 9.648], [4.301, 8.808, 7.011], [9.038, 2.55, 13.264], [12.568, 8.273, 6.159], [1.417, 7.201, 1.074], [11.764, 11.348, 0.609], [7.777, 11.895, 1.422], [2.068, 10.405, 9.917], [1.221, 5.663, 4.485], [1.897, 9.512, 3.957], [7.498, 7.104, 0.024], [6.874, 10.687, 4.924], [11.361, 7.438, 0.298], [0.409, 7.228, 10.993], [12.015, 4.556, 7.073], [3.63, 12.643, 7.183], [4.36, 2.39, 11.255], [2.402, 13.511, 3.314], [6.527, 2.062, 7.912], [3.633, 5.697, 12.636], [12.277, 12.669, 9.122], [5.17, 12.462, 10.543], [8.554, 12.237, 8.419], [13.207, 12.166, 5.668], [12.319, 1.244, 12.248], [1.893, 0.352, 10.373], [7.022, 4.6, 10.859], [1.771, 1.958, 0.159], [12.429, 0.604, 2.439], [7.625, 9.928, 11.193], [4.792, 13.608, 0.37], [12.172, 4.393, 2.012], [9.473, 12.643, 11.652], [11.243, 4.871, 11.301], [9.992, 2.006, 9.534], [9.448, 6.174, 4.308], [4.156, 5.084, 7.679], [9.393, 2.531, 3.638], [5.975, 3.565, 0.759], [6.139, 0.787, 3.701], [1.678, 11.736, 0.278], [6.098, 4.118, 4.423], [9.741, 12.794, 4.445]], "Si": [[3.187, 12.331, 9.425], [5.287, 4.172, 12.291], [8.571, 11.149, 3.424], [10.62, 2.73, 11.665], [11.027, 0.255, 10.568], [2.638, 13.61, 1.033]], "Te": [[4.527, 9.507, 0.333], [6.096, 7.976, 1.995], [5.238, 6.232, 5.681], [9.617, 7.09, 9.239], [3.624, 7.336, 8.864], [8.209, 8.323, 7.207], [1.975, 3.472, 2.205], [3.888, 1.631, 7.44], [11.091, 9.335, 9.774], [1.465, 2.336, 6.085]]}}, "structure_relaxed_by_dft": {"cubic_cell_side_angstrom": 13.616, "positions_angstrom": {"Sb": [[5.765, 8.13, 12.528], [6.916, 13.077, 6.02], [0.245, 8.319, 13.607], [10.043, 10.613, 7.715], [6.329, 10.216, 9.552], [0.935, 9.652, 5.904], [10.091, 9.836, 0.815], [6.806, 1.841, 10.302], [10.538, 0.016, 0.18], [8.19, 4.465, 5.05], [13.326, 7.034, 3.45], [0.649, 4.729, 11.709], [0.018, 6.555, 7.33], [5.58, 12.385, 2.524], [9.985, 4.727, 1.856], [13.533, 11.859, 3.038], [0.559, 12.0, 10.942], [13.169, 2.869, 8.274], [11.814, 2.358, 4.569], [4.184, 4.97, 1.568]], "Se": [[10.677, 10.152, 3.421], [1.541, 4.264, 9.25], [4.46, 9.307, 6.743], [9.254, 2.617, 13.282], [12.21, 8.385, 6.089], [1.091, 6.252, 1.286], [12.042, 11.299, 0.004], [8.298, 12.439, 1.768], [1.929, 10.529, 9.24], [1.38, 6.008, 5.164], [1.355, 9.22, 3.37], [7.433, 6.836, 0.455], [7.214, 10.616, 4.828], [11.399, 7.598, 0.497], [0.668, 7.274, 11.239], [11.702, 4.804, 7.249], [3.721, 12.879, 6.845], [4.378, 2.094, 11.197], [2.55, 12.762, 2.837], [6.431, 2.134, 7.663], [3.664, 5.4, 12.597], [11.727, 12.706, 8.658], [5.008, 12.392, 10.431], [8.058, 11.961, 8.714], [0.034, 12.061, 5.617], [12.273, 1.12, 11.785], [1.771, 0.417, 9.841], [7.004, 4.441, 10.828], [1.757, 1.68, 0.157], [12.303, 0.601, 2.737], [7.593, 9.794, 11.779], [5.06, 13.593, 0.323], [12.398, 4.157, 2.731], [9.198, 12.77, 11.666], [11.599, 4.946, 11.443], [9.889, 2.231, 9.53], [9.222, 6.491, 3.818], [4.531, 5.645, 7.355], [8.869, 2.771, 3.193], [6.074, 3.421, 0.738], [5.939, 0.842, 4.016], [2.064, 11.506, 13.066], [5.692, 4.434, 4.326], [9.53, 13.223, 5.364]], "Si": [[3.21, 12.438, 9.057], [5.316, 3.858, 12.251], [9.002, 11.649, 3.802], [10.691, 2.905, 11.615], [10.668, 0.173, 10.301], [2.827, 13.31, 0.641]], "Te": [[4.599, 9.265, 1.209], [6.868, 8.191, 2.58], [5.137, 6.862, 5.12], [9.587, 7.063, 9.31], [3.646, 7.753, 8.517], [8.005, 8.258, 7.473], [2.353, 2.892, 2.319], [3.94, 1.802, 7.211], [11.042, 9.281, 10.016], [0.786, 2.216, 5.838]]}}, "notes_on_the_results": {"why_null": "Values of r2scan_gap_ev and hse06_gap_ev that aren't known to be sound are left out."}, "run_times": ["the first learned potential's quench at 0.5 K/ps in LAMMPS, 4 melts to a run, 4 runs (399 to 401 atoms): 5,718 to 6,233 s each on 4 vCPUs (AMD EPYC).", "the second learned potential's quench at 0.5 K/ps in LAMMPS, 16 melts to a run: 4,526 s on 16 vCPUs (Intel Xeon).", "the second learned potential's quench of small cells in LAMMPS, 6 cells to a run: 129 s on 8 vCPUs (AMD EPYC).", "r²SCAN-D3 relaxation of the atoms in the DFT code, 6 cells to a run: 740 s on 16 vCPUs (Intel Xeon).", "HSE06 single point, 6 cells to a run: 264 s on 16 vCPUs (Intel Xeon).", "r²SCAN-D3 single point, 6 cells to a run: 87 s on 16 vCPUs (AMD EPYC)."]}